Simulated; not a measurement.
{"series": "Thermal ALD on Ni₂Al₃(10-11) from Ni(acac)2", "what_changes": "the co-reactant", "about": "These values are gathered from the members' own records, and the series may have further members that aren't given here. A pair of members is compared in the methods that have both. The methods disagree on it if two put it in opposite orders, each by more than any stated margin, and it's otherwise too close to tell if one is within that margin. Signs are counted likewise. A percentage is null where the mean size is within the margin. Agreement between methods doesn't show that they're right.", "quantities": [{"quantity": "the width of the film's window of self-limited growth up to 400 °C, in K (25 for each temperature in it)", "methods_and_checks": ["Our own mean-field simulations of thermal ALD on one face of the film, every 25 °C from 50 to 650 °C, with rate constants from plane-wave DFT: rev-vdW-DF2's structures and vibrations, and each functional's single points. Doses are 10 Pa of the precursor for 2 s and 100 Pa of each co-reactant for 10 s. optB88-vdW is close kin to rev-vdW-DF2, and RPBE has no dispersion, which can give a molecule a false barrier to landing. The model has only the film's own surface and buries free carbon only where a quantity says so, so it can miss the decomposition that ends a real window. It assumes that by-products never return, so that an uphill cycle can run, that a dose of Si or B limits itself, and that just one layer of a compound film can react in a cycle, and mixes freely. It also assumes that H and a co-reactant's own species don't crowd the precursor's, though in DFT's layers they do. Many windows rest on that, so a note gives rev-vdW-DF2's value with shared crowding where it differs. Each cycle has its own list of steps, whose choice can change a carbon-bearing precursor's growth hundreds of times, and decide whether there is any. A full layer can jam, since a step's products need their whole size in it, which can give a false lack of growth. Growth can be very sensitive to those sizes: making one residue 7% smaller cut one cycle's a hundredfold, and giving fragments that differ only in H their own sizes, in place of one, moved some onsets by over 200 K, in several functionals alike. Growth counts as the film's where it's near its composition, the precursor doesn't go on depositing with its residues, and no one foreign solid stays favoured, with over one atom a nm² of its foreign elements on the face, through all the doses (in unlimited growth, the precursor's) of the last cycle, or of most of the last ones where they swing. One usually is after some dose, so a real film may be impure. Growth doesn't count as self-limited where a longer dose of the precursor, or of a co-reactant with Al or Zn, was found to raise the deposit steeply, to several layers. All four functionals put every checked deposition from a halide, a carbonyl or RuO4 too far uphill, by about half of its enthalpy's mean size, so a lack of growth, or etching, may be false even where they agree. This model missed our pass mark against published processes (70% of each outcome right, and temperatures within 50 K, better than guessing their median and 75% in order). So did an earlier version, whose cases guided its changes. It ran at its own doses, on flat faces, and is fitted to no case, but wasn't built blind to any. Growth counted, self-limited or not, at any temperature that the paper tried, unless one foreign solid stayed favoured. The figures are rev-vdW-DF2's. Its new cases are too few for a pass. Of 6 processes that grew the metal, it grew it in 3, but all of those are just old cases with one more dose. In 6 that grew an oxide or a nitride, it grew no metal, but nothing else either. For 7 precursors, its temperatures of decomposition were a mean 219 K from the published ones (42% of the absolute temperature; +162 K with its sign), or 120 K (23%; +40 K) if their carbon can become graphite, against 85 K for guessing their median. Many of the published ones are only upper bounds, and one is disputed. On the old cases, which are no test of the changes, it grew the metal in 19 of the 24 that did (RPBE in 4, and rev-vdW-DF2 in 2 if every adsorbate crowds every other), and wrongly in 3 of the 11 that didn't. It was off by 78 K (16%; +58 K) in 18 lowest reported temperatures of growth, against 47 K for guessing, and by 267 K (50%; +255 K) in 8 of decomposition, or 126 K (24%; +37 K) with graphite, against 86 K. Temperatures outside 50 to 650 °C count as those ends, and without graphite 9 of the 15 precursors didn't decompose below 650 °C. Most of the processes that grew the metal burn the ligands of Ru, Rh or Ir, and none confirms the model's growth from a chloride, or of a silicide or an aluminide. The model also missed our pass mark on published processes for Co, Cu, Ni, Pt, W and four nitrides, with no silicide or aluminide among them. They were listed beforehand, but the model was then changed after runs on closely related cycles, and a few weren't calculated. In rev-vdW-DF2 it grew the metal in 13 of 15 that did (7 if every adsorbate crowds every other, and 4 in RPBE), though two of those were only a Cu precursor's own decomposition. The count stayed at 13 until more of nitrogen's steps were added, which made it 14, but that came after these results had been seen, so the gain is no test. It grew the metal in just 2 of 12 more that had been set aside as poorer tests. It grew a conducting nitride in 2 of 10 that did, and only from 450 °C. Of 28 that gave an oxide, another nitride or nothing, it wrongly grew the conductor in 11 (4 with that crowding), and nothing in 14. With O₂ or O₃ as the only co-reactant, all 12 processes of Co, Cu, Ni and W really gave oxides, but it gave the metal in 7. It was off by a mean 122 K (23% of the absolute temperature; +89 K with its sign) in 11 lowest reported temperatures of growth, most of all on the nitrides, against 79 K for guessing their median. In 11 temperatures of decomposition, many only bounds and none on Cu or Ni, it was off by 264 K (51%; +264 K), or 135 K (26%; +84 K) with graphite, against 66 K. Those figures count as 650 °C the 2 that didn't grow below that, and the 7 that didn't decompose (1 with graphite)."], "members": [{"member": "Al(C2H5)3", "note": "As the precursor lands, a ligand already lets go of much of its hold on the metal, so its binding includes that, and its first barriers aren't those of the whole molecule. Whether a search finds such a form is partly chance, and can make similar precursors' binding differ by over 2 eV. The precursor's carbon has no sink in the model's main runs, so any that stays shuts the face, and limits the growth by assumption. A lack of deposition by the precursor alone, or a window's upper end, is therefore no sign that it's stable. In the other limit, if its carbon can also become graphite with no barrier, which may be too easy, the precursor alone still stops up to 650 °C in rev-vdW-DF2. Other residues, or fragments that don't reach bare C, can still shut the face, so that is no sign of stability either. In optB88-vdW the equations couldn't be integrated at some temperatures up to 400 °C, which count as giving no growth.", "rev-vdW-DF2": 0.0, "r²SCAN+rVV10": 0.0, "optB88-vdW": 0.0, "RPBE": 0.0}, {"member": "Al(CH3)2Cl and then H2", "note": "As the precursor lands, a ligand already lets go of much of its hold on the metal, so its binding includes that, and its first barriers aren't those of the whole molecule. Whether a search finds such a form is partly chance, and can make similar precursors' binding differ by over 2 eV. The precursor's carbon has no sink in the model's main runs, so any that stays shuts the face, and limits the growth by assumption. A lack of deposition by the precursor alone, or a window's upper end, is therefore no sign that it's stable. In the other limit, if its carbon can also become graphite with no barrier, which may be too easy, the precursor alone still stops up to 650 °C in rev-vdW-DF2. Other residues, or fragments that don't reach bare C, can still shut the face, so that is no sign of stability either. Near or below the simulated amounts of O*, DFT's layers rebuild the face or react, so their saturation is unsure, and a real face may go on reacting.", "rev-vdW-DF2": 0.0, "r²SCAN+rVV10": 0.0, "optB88-vdW": 0.0, "RPBE": 0.0}, {"member": "Al(CH3)3", "note": "As the precursor lands, a ligand already lets go of much of its hold on the metal, so its binding includes that, and its first barriers aren't those of the whole molecule. Whether a search finds such a form is partly chance, and can make similar precursors' binding differ by over 2 eV. The precursor's carbon has no sink in the model's main runs, so any that stays shuts the face, and limits the growth by assumption. A lack of deposition by the precursor alone, or a window's upper end, is therefore no sign that it's stable. In the other limit, if its carbon can also become graphite with no barrier, which may be too easy, the precursor alone still stops up to 650 °C in rev-vdW-DF2. Other residues, or fragments that don't reach bare C, can still shut the face, so that is no sign of stability either.", "rev-vdW-DF2": 0.0, "r²SCAN+rVV10": 0.0, "optB88-vdW": 0.0, "RPBE": 0.0}, {"member": "Al(CH3)3 and then H2", "note": "As the precursor lands, a ligand already lets go of much of its hold on the metal, so its binding includes that, and its first barriers aren't those of the whole molecule. Whether a search finds such a form is partly chance, and can make similar precursors' binding differ by over 2 eV. The precursor's carbon has no sink in the model's main runs, so any that stays shuts the face, and limits the growth by assumption. A lack of deposition by the precursor alone, or a window's upper end, is therefore no sign that it's stable. In the other limit, if its carbon can also become graphite with no barrier, which may be too easy, the precursor alone still stops up to 650 °C in rev-vdW-DF2. Other residues, or fragments that don't reach bare C, can still shut the face, so that is no sign of stability either. Near or below the simulated amounts of O*, DFT's layers rebuild the face or react, so their saturation is unsure, and a real face may go on reacting.", "rev-vdW-DF2": 0.0, "r²SCAN+rVV10": 0.0, "optB88-vdW": 0.0, "RPBE": 0.0}, {"member": "Al(CH3CH(CH2)CH3)3", "note": "As the precursor lands, a ligand already lets go of much of its hold on the metal, so its binding includes that, and its first barriers aren't those of the whole molecule. Whether a search finds such a form is partly chance, and can make similar precursors' binding differ by over 2 eV. The precursor's carbon has no sink in the model's main runs, so any that stays shuts the face, and limits the growth by assumption. A lack of deposition by the precursor alone, or a window's upper end, is therefore no sign that it's stable. In the other limit, if its carbon can also become graphite with no barrier, which may be too easy, the precursor alone still stops up to 650 °C in rev-vdW-DF2. Other residues, or fragments that don't reach bare C, can still shut the face, so that is no sign of stability either.", "rev-vdW-DF2": 0.0, "r²SCAN+rVV10": 0.0, "optB88-vdW": 0.0, "RPBE": 0.0}, {"member": "Al(N(CH3)2)3 and then H2", "note": "As the precursor lands, a ligand already lets go of much of its hold on the metal, so its binding includes that, and its first barriers aren't those of the whole molecule. Whether a search finds such a form is partly chance, and can make similar precursors' binding differ by over 2 eV. The precursor's carbon has no sink in the model's main runs, so any that stays shuts the face, and limits the growth by assumption. A lack of deposition by the precursor alone, or a window's upper end, is therefore no sign that it's stable. In the other limit, if its carbon can also become graphite with no barrier, which may be too easy, the precursor alone still stops up to 650 °C in rev-vdW-DF2. Other residues, or fragments that don't reach bare C, can still shut the face, so that is no sign of stability either. Near or below the simulated amounts of O*, DFT's layers rebuild the face or react, so their saturation is unsure, and a real face may go on reacting.", "rev-vdW-DF2": 0.0, "r²SCAN+rVV10": 0.0, "optB88-vdW": 0.0, "RPBE": 0.0}, {"member": "AlCl3 and then H2", "note": "As the precursor lands, a ligand already lets go of much of its hold on the metal, so its binding includes that, and its first barriers aren't those of the whole molecule. Whether a search finds such a form is partly chance, and can make similar precursors' binding differ by over 2 eV. The precursor's carbon has no sink in the model's main runs, so any that stays shuts the face, and limits the growth by assumption. A lack of deposition by the precursor alone, or a window's upper end, is therefore no sign that it's stable. In the other limit, if its carbon can also become graphite with no barrier, which may be too easy, the precursor alone still stops up to 650 °C in rev-vdW-DF2. Other residues, or fragments that don't reach bare C, can still shut the face, so that is no sign of stability either. Near or below the simulated amounts of O*, DFT's layers rebuild the face or react, so their saturation is unsure, and a real face may go on reacting.", "rev-vdW-DF2": 0.0, "r²SCAN+rVV10": 0.0, "optB88-vdW": 0.0, "RPBE": 0.0}, {"member": "AlH(CH3)2", "note": "As the precursor lands, a ligand already lets go of much of its hold on the metal, so its binding includes that, and its first barriers aren't those of the whole molecule. Whether a search finds such a form is partly chance, and can make similar precursors' binding differ by over 2 eV. The precursor's carbon has no sink in the model's main runs, so any that stays shuts the face, and limits the growth by assumption. A lack of deposition by the precursor alone, or a window's upper end, is therefore no sign that it's stable. In the other limit, if its carbon can also become graphite with no barrier, which may be too easy, the precursor alone still stops up to 650 °C in rev-vdW-DF2. Other residues, or fragments that don't reach bare C, can still shut the face, so that is no sign of stability either. In optB88-vdW and RPBE the equations couldn't be integrated at some temperatures up to 400 °C, which count as giving no growth. At 75 °C in RPBE the cycles don't settle, but swing, and their mean is given. Such swings need the model's uniform layer, and may not be real.", "rev-vdW-DF2": 0.0, "r²SCAN+rVV10": 0.0, "optB88-vdW": 0.0, "RPBE": 0.0}, {"member": "AlH3(N(CH3)3)", "note": "As the precursor lands, a ligand already lets go of much of its hold on the metal, so its binding includes that, and its first barriers aren't those of the whole molecule. Whether a search finds such a form is partly chance, and can make similar precursors' binding differ by over 2 eV. The precursor's carbon has no sink in the model's main runs, so any that stays shuts the face, and limits the growth by assumption. A lack of deposition by the precursor alone, or a window's upper end, is therefore no sign that it's stable. In the other limit, if its carbon can also become graphite with no barrier, which may be too easy, the precursor alone still stops up to 650 °C in rev-vdW-DF2. Other residues, or fragments that don't reach bare C, can still shut the face, so that is no sign of stability either. In optB88-vdW and RPBE the equations couldn't be integrated at some temperatures up to 400 °C, which count as giving no growth. Near or below the simulated amounts of O*, DFT's layers rebuild the face or react, so their saturation is unsure, and a real face may go on reacting.", "rev-vdW-DF2": 0.0, "r²SCAN+rVV10": 0.0, "optB88-vdW": 0.0, "RPBE": 0.0}, {"member": "AlI3 and then H2", "note": "As the precursor lands, a ligand already lets go of much of its hold on the metal, so its binding includes that, and its first barriers aren't those of the whole molecule. Whether a search finds such a form is partly chance, and can make similar precursors' binding differ by over 2 eV. The precursor's carbon has no sink in the model's main runs, so any that stays shuts the face, and limits the growth by assumption. A lack of deposition by the precursor alone, or a window's upper end, is therefore no sign that it's stable. In the other limit, if its carbon can also become graphite with no barrier, which may be too easy, the precursor alone still stops up to 650 °C in rev-vdW-DF2. Other residues, or fragments that don't reach bare C, can still shut the face, so that is no sign of stability either. Near or below the simulated amounts of O*, DFT's layers rebuild the face or react, so their saturation is unsure, and a real face may go on reacting.", "rev-vdW-DF2": 0.0, "r²SCAN+rVV10": 0.0, "optB88-vdW": 0.0, "RPBE": 0.0}], "agreement": {"margin": 25.0, "all methods but RPBE": {"on_each_member's_sign": {"agree": 0, "disagree": 0, "too_close_to_tell": 10}, "on_each_pair's_order": {"agree": 0, "disagree": 0, "too_close_to_tell": 45}}, "all methods": {"on_each_member's_sign": {"agree": 0, "disagree": 0, "too_close_to_tell": 10}, "on_each_pair's_order": {"agree": 0, "disagree": 0, "too_close_to_tell": 45}}, "r²SCAN+rVV10 against rev-vdW-DF2": {"on_each_member's_sign": {"agree": 0, "disagree": 0, "too_close_to_tell": 10}, "on_each_pair's_order": {"agree": 0, "disagree": 0, "too_close_to_tell": 45}, "mean_difference": 0.0, "mean_absolute_difference_as_percent_of_the_mean_size": null, "mean_absolute_difference_in_changes_between_members_as_percent_of_their_mean_size": null}, "optB88-vdW against rev-vdW-DF2": {"on_each_member's_sign": {"agree": 0, "disagree": 0, "too_close_to_tell": 10}, "on_each_pair's_order": {"agree": 0, "disagree": 0, "too_close_to_tell": 45}, "mean_difference": 0.0, "mean_absolute_difference_as_percent_of_the_mean_size": null, "mean_absolute_difference_in_changes_between_members_as_percent_of_their_mean_size": null}, "RPBE against rev-vdW-DF2": {"on_each_member's_sign": {"agree": 0, "disagree": 0, "too_close_to_tell": 10}, "on_each_pair's_order": {"agree": 0, "disagree": 0, "too_close_to_tell": 45}, "mean_difference": 0.0, "mean_absolute_difference_as_percent_of_the_mean_size": null, "mean_absolute_difference_in_changes_between_members_as_percent_of_their_mean_size": null}}}]}